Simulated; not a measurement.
{"series": "Paramagnetic defects on a site of B in bulk hexagonal BN, at the charge 0", "what_changes": "what is there (a small v is a vacancy)", "about": "These values are gathered from the members' own records, and the series may have further members that aren't given here. A pair of members is compared in the methods that have both. The methods disagree on it if two put it in opposite orders, each by more than any stated margin, and it's otherwise too close to tell if one is within that margin. Signs are counted likewise. A percentage is null where the mean size is within the margin. Agreement between methods doesn't show that they're right.", "quantities": [{"quantity": "the principal hyperfine coupling of ¹¹B, for the shell and along the axis where it's largest in HSE06, in MHz", "methods_and_checks": ["These are calculated by DFT in VASP, in HSE06, a dielectric-dependent PBE0, r²SCAN and PBEsol, all at HSE06's static structure, with no spin–orbit coupling. Even in the hybrids, a small isotropic part can be off by tens of per cent or more for that reason, as each record's tests on radicals show. Each cell has one k-point. For the same spin density a coupling goes as 1/S. Against measured couplings, HSE06's median error in size was 7% for nuclei other than transition-metal guests' own, which passed our check, and 39% for those, which missed it: d³ and d⁵ ions were too small, and the d⁷ and d⁸ ions of Co, Ni and Cu too large."], "members": [{"member": "Be_B, S = 1/2", "HSE06": -19.7, "DD-PBE0": -20.7, "r²SCAN": -15.8, "PBEsol": -8.89}, {"member": "C_B, S = 1/2", "HSE06": 5.01, "DD-PBE0": 5.05, "r²SCAN": 7.27, "PBEsol": 5.33}, {"member": "Mg_B, S = 1/2", "HSE06": -20.9, "DD-PBE0": -21.2, "r²SCAN": -22.9, "PBEsol": -13.2}, {"member": "Si_B, S = 1/2", "HSE06": -3.02, "DD-PBE0": -3.01, "r²SCAN": -2.78, "PBEsol": -2.81}, {"member": "v_B, S = 1/2", "note": "has opposed spins", "HSE06": -21.4}]}, {"quantity": "the principal hyperfine coupling of ¹⁴N, for the shell and along the axis where it's largest in HSE06, in MHz", "methods_and_checks": ["These are calculated by DFT in VASP, in HSE06, a dielectric-dependent PBE0, r²SCAN and PBEsol, all at HSE06's static structure, with no spin–orbit coupling. Even in the hybrids, a small isotropic part can be off by tens of per cent or more for that reason, as each record's tests on radicals show. Each cell has one k-point. For the same spin density a coupling goes as 1/S. Against measured couplings, HSE06's median error in size was 7% for nuclei other than transition-metal guests' own, which passed our check, and 39% for those, which missed it: d³ and d⁵ ions were too small, and the d⁷ and d⁸ ions of Co, Ni and Cu too large."], "members": [{"member": "Be_B, S = 1/2", "HSE06": 59.7, "DD-PBE0": 62.6, "r²SCAN": 52.1, "PBEsol": 29.1}, {"member": "C_B, S = 1/2", "HSE06": -6.69, "DD-PBE0": -6.81, "r²SCAN": -4.66, "PBEsol": -5.35}, {"member": "Mg_B, S = 1/2", "HSE06": 113.0, "DD-PBE0": 115.0, "r²SCAN": 119.0, "PBEsol": 83.5}, {"member": "Si_B, S = 1/2", "HSE06": 26.4, "DD-PBE0": 26.5, "r²SCAN": 28.7, "PBEsol": 24.9}, {"member": "v_B, S = 1/2", "note": "has opposed spins", "HSE06": 149.0}]}]}